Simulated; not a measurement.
{"property": "cleavage with guests", "host": "Mo", "host_structure": "bcc", "plane": "(1 0 0)", "guest": "Co on Mo sites", "coverage": "2.52 per nm², which is 1 in 4 of the plane's own cells", "series": ["The cleavage of bcc Mo on (1 0 0), with guests on Mo sites, 1 in 4 cells", "The cleavage of bcc Mo on (1 0 0), with Co on Mo sites"], "definition": "The guests lie in an ordered sheet at the cut. The work of separation is the energy to part the crystal at a cut, per unit area, and so is the sum of the two new faces' energies. The rigid one moves the two sides apart with no atom relaxed, and the traction is its slope with the opening. The relaxed work's change for each guest is the guest's energy on the new face less that in the crystal, which is the segregation energy in Rice and Wang's theory of embrittlement. A negative one weakens the crystal. The number of guests is fixed, as in a fast fracture, and every cell is neutral. The relaxed work takes them from their lowest form in the crystal to their lowest on a face, and the rigid one parts the crystal as it has relaxed around them. The rigid values are those of one cut. The cut one layer further along, or one that leaves the guests on the other half, can be weaker. Other defects of the same atoms in the crystal, such as an interstitial guest beside a vacancy, weren't searched, and may be lower. The z axis is the plane's normal, so a slab's upper face is (1 0 0).", "method": "r²SCAN in VASP 6.6.1 (a patched build), on 40 sites that are 15.8 Å thick, in a cell of 6.30 × 6.30 Å, with about 12.5 Å of vacuum once they're apart. The learned potential PET-MAD ranked the plane's cuts, of which r²SCAN's lowest was taken, and searched the clean faces for a reconstruction in this cell. It then relaxed the guest from the faces' outermost Mo sites, and from each sort of Mo site in the crystal, in 22 relaxations. r²SCAN relaxed the lowest forms, and every value and structure here is DFT's. In the crystal the plane's lattice and the cell's lean were held, and its height relaxed on the coarser mesh, so the traction at no opening isn't quite zero. The guest started from 6 and 2 μB, which VASP spreads over all its valence electrons, so that its d shell gets under half. In the guest's relaxations, the host's own atoms were given moments only on a face whose clean form has some. Proposed forms in which a layer peels off, or a whole dense plane of a clean face slides onto other sites, were left out, since in a metastable crystal they begin another phase. The slab's middle, with 8 of its atoms, was held as in the crystal. The rest was relaxed on 18 k-points, and the energy is on 49 k-points, with Methfessel–Paxton smearing of 0.16 eV and, where its faces differ, a dipole correction. A relaxation had that only if the slab has a gap and its two vacuum levels differ by over 1 eV. The closed cell has the same points in the plane, and its cut was opened by lengthening its third vector, with fewer points along that as it opens, which can move the curve's tail by up to 3% of the work. All values are from plane waves to 600 eV and the PAW datasets Mo_sv_GW and Co_sv_GW. Stresses were corrected for the basis's Pulay stress. Moments, parallel on each face, were tried on any d elements among the atoms that lose bonds. A magnetic state is given if it's over 4 meV lower, so where moments are just setting in, a traction can be too high by a few per cent of the peak. PBEsol, RPBE and r²SCAN+rVV10 repeated the key energies, and the traction at r²SCAN's peak, as single points on its structures, strained to their own lattices, but for r²SCAN+rVV10, which is on r²SCAN's. The other functionals had the starting moments of r²SCAN's magnetic states, and tried no others. Bader's charges are from critic2. Neighbours are listed out to 3.33 Å, or to 1.22 times the nearest one's distance if that is more, and gaps are those on the k-mesh. There is no spin–orbit coupling, zero-point motion or temperature.", "known_errors": "On the cases calculated so far, the main method missed its check against published measurements, most of them taken from abstracts or at second hand: against solutes' measured enthalpies of segregation to elements' surfaces, the sign was right in 63 of 69. The size was off by 85% (0.33 eV) at the median of 30, and typically 1.7 times the measured one, and the order was right in 87% of the pairs whose measurements differ by over 30%. In a few tests, a finer k-mesh, a thicker slab or single points in a second code, our DFT code, moved a guest's change in the relaxed work by about 0.01 eV, or under 1% of its cell's work. A harder search of 9 random cases moved none by over 0.01 eV. Those forms are included, but a face, or a guest on a site, may have a lower one too. The changes in the rigid work and the traction depend far more on the guest's form, and on how it lies to the cut: with N in AlN, two equally low forms give the first as 0.0 and −1.0 eV. ", "doubts": ["Some of these results are doubtful; see the notes after them."], "change_in_the_relaxed_work_eV_per_guest": {"r2SCAN": -1.33, "PBEsol": -1.49, "RPBE": -1.37, "r2SCAN+rVV10": -1.35}, "agreement_on_that_change": "The methods agree on the sign. They span 0.16 eV, or 12% of their mean size.", "change_in_the_relaxed_work_percent": {"r2SCAN": -7.9, "PBEsol": -8.6, "RPBE": -9.2, "r2SCAN+rVV10": -7.3}, "change_in_the_rigid_work_eV_per_guest": {"r2SCAN": -1.47, "PBEsol": -1.27, "RPBE": -1.32, "r2SCAN+rVV10": -1.49}, "change_in_the_peak_traction_percent": {"r2SCAN": -4.8, "PBEsol": -5.5, "RPBE": -5.5, "r2SCAN+rVV10": -4.6}, "agreement_on_the_traction's_change": "The methods agree on the sign. They span 0.9 percentage points, or 18% of their mean size.", "relaxed_work_of_separation_J_per_m2": {"with_guests": {"r2SCAN": 6.27, "PBEsol": 6.47, "RPBE": 5.41, "r2SCAN+rVV10": 6.94}, "clean": {"r2SCAN": 6.81, "PBEsol": 7.08, "RPBE": 5.96, "r2SCAN+rVV10": 7.48}}, "peak_traction_GPa": {"with_guests": {"r2SCAN": 40.8, "PBEsol": 39.9, "RPBE": 35.1, "r2SCAN+rVV10": 42.6}, "clean": {"r2SCAN": 42.9, "PBEsol": 42.2, "RPBE": 37.1, "r2SCAN+rVV10": 44.6}}, "cut": {"bonds_broken_in_the_cell": "16 Mo–Mo of 2.73 Å, 8 Mo–Mo of 3.15 Å", "outermost_atoms": "4 Mo on both faces", "gap_between_its_atomic_planes_ang": 1.58}, "perfect_crystal_r2SCAN": {"space_group": "Im-3m (229)", "conventional_cell_to_which_the_indices_refer": {"a_ang": 3.151}, "atoms": [{"element": "Mo", "neighbours_ang": "8 Mo at 2.729, 6 Mo at 3.151", "bader_charge_e": 0.0}]}, "guest_in_the_crystal_r2SCAN": {"distance_from_the_cut's_middle_ang": 0.78, "neighbours_ang": "8 Mo at 2.726, 2 Mo at 3.089, 4 Mo at 3.151", "bader_charge_e": -0.28, "moment_muB": 1.96, "expansion_along_the_normal_ang": -0.05, "starts_on_the_coarser_mesh": [{"start": "one of the search's, from 6 μB on the guest", "ended": "as the one given"}, {"start": "one of the search's, from 2 μB on the guest", "energy_eV": 0.0}], "structure": {"cell_ang": [[6.303, 0.0, 0.0], [0.0, 6.303, 0.0], [0.0, 0.0, 15.707]], "atoms_ang": ["Mo 1.572 -1.572 0.778", "Mo 3.151 -3.151 2.304", "Mo 4.726 -4.726 3.918", "Mo 6.303 -6.303 5.493", "Mo 7.879 -7.879 7.068", "Mo 9.454 -9.454 8.655", "Mo 11.029 -11.029 10.218", "Mo 12.606 -12.606 11.778", "Mo 14.178 -14.178 13.359", "Mo 1.572 1.572 0.778", "Mo 3.151 0.000 2.348", "Mo 4.726 -1.576 3.918", "Mo 6.303 -3.151 5.495", "Mo 7.879 -4.727 7.068", "Mo 9.454 -6.303 8.641", "Mo 11.029 -7.879 10.218", "Mo 12.606 -9.454 11.788", "Mo 14.178 -11.034 13.359", "Mo 15.757 -12.606 14.921", "Mo 4.731 -1.572 0.778", "Mo 6.303 -3.151 2.348", "Mo 7.879 -4.726 3.918", "Mo 9.454 -6.303 5.495", "Mo 11.030 -7.879 7.068", "Mo 12.606 -9.454 8.641", "Mo 14.182 -11.029 10.218", "Mo 15.757 -12.606 11.788", "Mo 17.336 -14.178 13.359", "Mo 18.908 -15.757 14.921", "Mo 4.731 1.572 0.778", "Mo 6.303 0.000 2.358", "Mo 7.879 -1.576 3.918", "Mo 9.454 -3.151 5.481", "Mo 11.030 -4.727 7.068", "Mo 12.606 -6.303 8.643", "Mo 14.182 -7.879 10.218", "Mo 15.757 -9.454 11.832", "Mo 17.336 -11.034 13.359", "Mo 18.908 -12.606 14.921", "Co 15.757 -15.757 14.921"]}}, "guest_on_a_face_r2SCAN": {"face": "upper", "height_over_the_host's_outermost_atom_ang": -0.1, "neighbours_ang": "4 Mo at 2.565, 1 Mo at 2.883, 2 Mo at 3.143, 2 Mo at 3.162", "bader_charge_e": -0.31, "moment_muB": 1.75, "work_function_eV": {"upper_face": 3.61, "lower_face": 3.97}, "moment_muB_per_cell": 0.91, "starts_on_the_coarser_mesh": [{"start": "one of the search's, from 6 μB on the guest", "ended": "as the one given"}, {"start": "one of the search's, from 2 μB on the guest", "energy_eV": 0.0}], "structure": {"cell_ang": [[6.303, 0.0, 0.0], [0.0, 6.303, 0.0], [0.0, 0.0, 26.7]], "atoms_ang": ["Mo 1.744 -1.404 6.366", "Mo 3.141 -3.162 7.796", "Mo 4.729 -4.725 9.410", "Mo 6.302 -6.304 10.968", "Mo 7.879 -7.879 12.553", "Mo 9.454 -9.454 14.128", "Mo 11.029 -11.031 15.727", "Mo 12.605 -12.607 17.252", "Mo 14.176 -14.173 18.908", "Mo 1.404 1.404 6.367", "Mo 3.161 0.009 7.797", "Mo 4.724 -1.579 9.409", "Mo 6.303 -3.152 10.962", "Mo 7.879 -4.727 12.553", "Mo 9.454 -6.303 14.128", "Mo 11.030 -7.878 15.728", "Mo 12.607 -9.453 17.253", "Mo 14.173 -11.038 18.911", "Mo 15.763 -12.595 20.248", "Mo 4.555 -1.748 6.368", "Mo 6.312 -3.142 7.797", "Mo 7.876 -4.729 9.409", "Mo 9.454 -6.303 10.962", "Mo 11.030 -7.879 12.553", "Mo 12.606 -9.454 14.128", "Mo 14.183 -11.028 15.728", "Mo 15.758 -12.604 17.253", "Mo 17.339 -14.175 18.908", "Mo 18.919 -15.752 20.248", "Mo 4.899 1.744 6.366", "Mo 6.295 -0.008 7.801", "Mo 7.881 -1.574 9.410", "Mo 9.453 -3.152 10.958", "Mo 11.030 -4.727 12.553", "Mo 12.606 -6.303 14.128", "Mo 14.180 -7.879 15.727", "Mo 15.757 -9.454 17.278", "Mo 17.342 -11.035 18.908", "Mo 18.897 -12.617 20.261", "Co 15.758 -15.757 20.161"]}}, "clean_slab_r2SCAN": {"work_function_eV": 3.97, "largest_move_from_the_crystal's_sites_ang": 0.27, "gain_over_the_plane's_own_cell_by_reconstructing_J_per_m2": 0.15}, "rigid_opening_with_guests_r2SCAN": {"columns": ["opening_ang", "energy_J_per_m2", "traction_GPa", "largest_moment_muB"], "rows": ["0 | 0.0 | -0.06 | 1.96", "0.25 | 0.39 | 28.5 | 1.99", "0.45 | 1.073 | 38.3 | 1.99", "0.65 | 1.872 | 40.8 | 1.98", "0.9 | 2.868 | 38.2 | 1.96", "1.4 | 4.49 | 26.8 | 1.94", "2.2 | 5.949 | 11.6 | 1.95", "apart | 6.98 | – | 1.96"]}, "rigid_opening_clean_r2SCAN": {"columns": ["opening_ang", "energy_J_per_m2", "traction_GPa", "largest_moment_muB"], "rows": ["0 | 0.0 | -0.46 | –", "0.25 | 0.418 | 31.0 | –", "0.45 | 1.153 | 40.9 | –", "0.65 | 2.0 | 42.9 | –", "0.9 | 3.052 | 40.6 | –", "1.4 | 4.792 | 29.3 | –", "2.2 | 6.391 | 12.4 | 0.62", "apart | 7.573 | – | 0.74"]}, "notes_on_the_results": {"doubts": ["From either of two starts, a single point for PBEsol's value kept under half the moments of the state that it repeats, so it may be another magnetic state's.", "From either of two starts, a single point for RPBE's value kept under half the moments of the state that it repeats, so it may be another magnetic state's.", "r²SCAN gave the host's atoms at the faces moments of up to 1.08 μB, though the crystal isn't a magnet. It tends to overstate metals' magnetism."]}, "run_times": ["r²SCAN relaxation of the crystal, in VASP (1 atoms): 178 s on 16 vCPUs (AMD EPYC).", "a search of cuts and their faces on the learned potential PET-MAD (10 atoms): 68 s on 16 vCPUs (Intel Xeon).", "r²SCAN relaxation of a slab, in VASP (10 atoms): 504 s on 16 vCPUs (AMD EPYC).", "r²SCAN trial of moments, in VASP (10 atoms): 2,384 s on 16 vCPUs (AMD EPYC).", "r²SCAN relaxation of a slab, from a shake, in VASP (10 atoms): 1,091 s on 16 vCPUs (AMD EPYC).", "a search of faces in a wider cell on the learned potential PET-MAD (40 atoms): 252 s on 16 vCPUs (Intel Xeon).", "r²SCAN relaxation of a slab, in VASP, 7 runs (40 atoms): 1,081 to 20,745 s each on 32 vCPUs (AMD EPYC, Intel Xeon).", "r²SCAN trial of moments, in VASP (40 atoms): 6,161 s on 32 vCPUs (AMD EPYC).", "r²SCAN relaxation of a slab, from a shake, in VASP (40 atoms): 6,433 s on 32 vCPUs (AMD EPYC).", "a search of a guest's sites on the learned potential PET-MAD (40 atoms): 102 s on 16 vCPUs (AMD EPYC).", "r²SCAN single point of the closed cell, in VASP, 3 runs (40 atoms): 1,000 to 2,979 s each on 32 vCPUs (AMD EPYC).", "r²SCAN single point of a slab, in VASP, 4 runs (40 atoms): 3,921 to 13,509 s each on 32 vCPUs (AMD EPYC, Intel Xeon).", "r²SCAN single point of a partly opened cut, in VASP, 12 runs (40 atoms): 1,356 to 16,167 s each on 32 vCPUs (AMD EPYC, Intel Xeon).", "PBEsol relaxation of the crystal, in VASP (1 atoms): 78 s on 16 vCPUs (AMD EPYC).", "PBEsol single point of the closed cell, in VASP, 2 runs (40 atoms): 855 to 2,837 s each on 32 vCPUs (AMD EPYC, Intel Xeon).", "PBEsol single point of a slab, in VASP, 7 runs (40 atoms): 1,994 to 11,061 s each on 32 vCPUs (AMD EPYC, Intel Xeon).", "PBEsol single point of a partly opened cut, in VASP, 3 runs (40 atoms): 907 to 6,131 s each on 32 vCPUs (AMD EPYC, Intel Xeon).", "RPBE relaxation of the crystal, in VASP (1 atoms): 36 s on 16 vCPUs (AMD EPYC).", "RPBE single point of the closed cell, in VASP, 2 runs (40 atoms): 942 to 2,483 s each on 32 vCPUs (AMD EPYC, Intel Xeon).", "RPBE single point of a slab, in VASP, 7 runs (40 atoms): 1,734 to 23,983 s each on 32 vCPUs (AMD EPYC, Intel Xeon).", "RPBE single point of a partly opened cut, in VASP, 3 runs (40 atoms): 847 to 6,627 s each on 32 vCPUs (AMD EPYC, Intel Xeon).", "r²SCAN+rVV10 single point of the closed cell, in VASP, 2 runs (40 atoms): 1,224 to 3,532 s each on 32 vCPUs (AMD EPYC).", "r²SCAN+rVV10 single point of a slab, in VASP, 4 runs (40 atoms): 1,966 to 8,699 s each on 32 vCPUs (AMD EPYC).", "r²SCAN+rVV10 single point of a partly opened cut, in VASP, 2 runs (40 atoms): 1,623 to 5,549 s each on 32 vCPUs (AMD EPYC).", "r²SCAN relaxation of the crystal with its guest, in VASP, 3 runs (40 atoms): 6,093 to 8,250 s each on 32 vCPUs (AMD EPYC, Intel Xeon)."]}